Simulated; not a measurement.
{"formula": "TiPtAl", "space_group": "P-62c", "property": "Bader charges", "method": {"name": "r²SCAN, with Bader's analysis of the density", "program": "our DFT code", "known_error": "In our tests on over 100 crystals, our DFT code's and VASP's mean charges of an element differed by 0.01 e in the median, and by about 0.3 e at most, in perchlorates, where our DFT code's match a calculation with all the electrons."}, "notes": ["Sites are numbered by element in the order of the structure's list, and are given only where an element's atoms differ by 0.05 e or more.", "A Bader charge is not an oxidation state: in a salt it's usually smaller, and in an alloy it also counts how the atoms share the space.", "Our own script averages the atoms' charges, and gives any maximum of the density on a bond between two like atoms of a non-metal or metalloid to those atoms.", "Electrons between the atoms, as in an electride, count as an atom's unless the density has a maximum there.", "The values leave out spin–orbit coupling."], "structure": {"cell": {"a": 6.954, "c": 6.81}, "sites": [["Ti", "6h", 0.0254, 0.4125, 0.25], ["Pt", "2b", 0, 0, 0.25], ["Pt", "4f", "1/3", "2/3", 0.5346], ["Al", "6g", 0.7314, 0, 0]], "relaxed_in": "r²SCAN", "starting_structure": "a guess, made by putting other elements into another crystal's structure, and relaxing or resizing it with learned potentials"}, "values": {"mean_charges_e": {"Ti": 1.52, "Pt": -3.26, "Al": 1.75}, "charges_of_unlike_sites_e": {"Pt1": -3.62, "Pt2": -3.09}, "mean_basin_volumes_Å3": {"Ti": 10.2, "Pt": 30.0, "Al": 7.3}}, "ground_state": {"method": "r²SCAN", "program": "our DFT code", "energy_above_hull_meV_per_atom": 0, "magnetic_order": "none"}, "run_times": {"this_property": ["Our DFT code, r²SCAN single point with Bader charges (18 atoms, 392 k-points): 92 s on 4 vCPUs (Intel Xeon)."]}}